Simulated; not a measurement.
{"material": "Ag2ScAl", "structure_type": "Heusler", "space_group": "Fm-3m (225)", "method": "Plane-wave PAW DFT, on a perfect, fully ordered crystal. r²SCAN, PBEsol and RPBE each relaxed it at 0 K within its space group, and searched its primitive cell for a lower electronic or magnetic state. Each keeps its own lattice. The main method is r²SCAN, whose lattice and moments any further method takes, with no such search. Spin–orbit coupling is left out unless it's named. The values are thermal means at 295 K over the interpolated bands' Fermi surface, of both spins. ρλ is the resistivity times the mean free path if every state has the same path, and at equal specularity and reflection a lower one usually means that walls and grain boundaries cost less. Its mean is that of the mean conductivity. The ballistic conductance is per area of the named plane. Sheets are counted in the double-zone scheme where the space group sticks bands together. These values have no lab check of their own.", "conventional_cell_by_method": {"r²SCAN": {"a_A": 6.5599}, "PBEsol": {"a_A": 6.5106}, "RPBE": {"a_A": 6.6787}}, "primitive_cell_in_r²SCAN": {"vectors_A": [[0.0, 3.28, 3.28], [3.28, 0.0, 3.28], [3.28, 3.28, 0.0]], "fractional_sites": [["Sc", 0.5, 0.5, 0.5], ["Al", 0.0, 0.0, 0.0], ["Ag", 0.25, 0.25, 0.25], ["Ag", 0.75, 0.75, 0.75]]}, "by_method": {"r²SCAN": {"rho_lambda_1e-16_ohm_m2": 14.1, "ballistic_conductance_1e15_S_m2": {"(001)": 0.505, "(110)": 0.521, "(111)": 0.557, "mean over all planes": 0.53}, "area_of_both_spins_per_A2": 21.6, "mean_speed_1e5_m_s": 6.79, "states_per_eV_and_atom": 0.385}, "PBEsol": {"rho_lambda_1e-16_ohm_m2": 13.6, "ballistic_conductance_1e15_S_m2": {"(001)": 0.526, "(110)": 0.543, "(111)": 0.579, "mean over all planes": 0.552}, "area_of_both_spins_per_A2": 22.5, "mean_speed_1e5_m_s": 6.53, "states_per_eV_and_atom": 0.404}, "RPBE": {"rho_lambda_1e-16_ohm_m2": 14.3, "ballistic_conductance_1e15_S_m2": {"(001)": 0.504, "(110)": 0.516, "(111)": 0.552, "mean over all planes": 0.526}, "area_of_both_spins_per_A2": 21.4, "mean_speed_1e5_m_s": 6.29, "states_per_eV_and_atom": 0.437}, "r²SCAN with spin–orbit coupling": {"rho_lambda_1e-16_ohm_m2": 14.2, "ballistic_conductance_1e15_S_m2": {"(001)": 0.505, "(110)": 0.521, "(111)": 0.556, "mean over all planes": 0.53}, "area_of_both_spins_per_A2": 21.6, "mean_speed_1e5_m_s": 6.75, "states_per_eV_and_atom": 0.389}, "LAK": {"rho_lambda_1e-16_ohm_m2": 15.2, "ballistic_conductance_1e15_S_m2": {"(001)": 0.47, "(110)": 0.485, "(111)": 0.517, "mean over all planes": 0.493}, "area_of_both_spins_per_A2": 20.1, "mean_speed_1e5_m_s": 6.63, "states_per_eV_and_atom": 0.367}, "TASK": {"rho_lambda_1e-16_ohm_m2": 14.0, "ballistic_conductance_1e15_S_m2": {"(001)": 0.511, "(110)": 0.528, "(111)": 0.564, "mean over all planes": 0.537}, "area_of_both_spins_per_A2": 21.9, "mean_speed_1e5_m_s": 7.34, "states_per_eV_and_atom": 0.364}, "HSE06": {"rho_lambda_1e-16_ohm_m2": 14.8, "ballistic_conductance_1e15_S_m2": {"(001)": 0.483, "(110)": 0.499, "(111)": 0.532, "mean over all planes": 0.508}, "area_of_both_spins_per_A2": 20.7, "mean_speed_1e5_m_s": 7.74, "states_per_eV_and_atom": 0.32}}, "mean_rho_lambda": {"range_across_methods_as_percent_of_their_mean": 11.0, "over_copper's_in_the_same_functional": {"r²SCAN": 2.15, "PBEsol": 2.08, "RPBE": 2.06, "r²SCAN with spin–orbit coupling": 2.15, "LAK": 2.31, "TASK": 2.12, "HSE06": 2.24}}, "sheets_in_r²SCAN_at_0_K_with_at_least_1_percent_of_the_area": [{"copies": 3, "form": "closed, around electrons", "percent_of_the_area": 41.0, "mean_speed_1e5_m_s": 8.25}, {"copies": 12, "form": "closed, around holes", "percent_of_the_area": 59.0, "mean_speed_1e5_m_s": 5.71}], "percent_of_the_projected_states_within_0.1_eV_of_the_Fermi_level_in_r²SCAN": {"Sc s": 1, "Sc p": 1, "Sc d": 54, "Al s": 1, "Al p": 22, "Ag s": 5, "Ag p": 6, "Ag d": 9}, "run_times": ["r²SCAN relaxation of the crystal, with a search for lower electronic states, in the DFT code (4 atoms): 37 s on 32 vCPUs (Intel Xeon).", "PBEsol relaxation of the crystal, with a search for lower electronic states, in the DFT code (4 atoms): 15 s on 32 vCPUs (AMD EPYC).", "RPBE relaxation of the crystal, with a search for lower electronic states, in the DFT code (4 atoms): 29 s on 32 vCPUs (AMD EPYC).", "r²SCAN Fermi surface, in the DFT code (4 atoms): 11 s on 16 vCPUs (AMD EPYC).", "PBEsol Fermi surface, in the DFT code (4 atoms): 10 s on 16 vCPUs (AMD EPYC).", "RPBE Fermi surface, in the DFT code (4 atoms): 9 s on 16 vCPUs (AMD EPYC).", "r²SCAN with spin–orbit coupling Fermi surface, in the DFT code (4 atoms): 18 s on 16 vCPUs (AMD EPYC).", "LAK Fermi surface, in the DFT code (4 atoms): 10 s on 16 vCPUs (AMD EPYC).", "TASK Fermi surface, in the DFT code (4 atoms): 11 s on 16 vCPUs (AMD EPYC).", "HSE06 Fermi surface, in the DFT code (4 atoms): 19 s on 16 vCPUs (AMD EPYC)."]}